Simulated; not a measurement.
{"material": "P6₃mc InN(10-10) on Cm AlGa₃N₄(010) [wurtzite (11-20)]", "family": "junctions of semiconductors and insulators", "design": {"substrate": "AlGa3N4", "film": "InN", "fit": 1}, "method": "One abrupt interface between two stoichiometric slabs in vacuum, at 0 K, with the film strained to the substrate. Indices are on the axes of each space group's standard setting. Each crystal was relaxed beforehand in r²SCAN+rVV10 in VASP. The learned potential PET-MAD ranked its faces and endings, and with D3 chose the arrangement, and but for magnetic metals and some other magnets set the film's thinning and inner displacements and each slab's far face, which DFT holds as they are. r²SCAN+rVV10 in our DFT code (PAW, 480 eV, dipole correction) relaxed up to 6 Å on each side of the interface, and the same atoms of each slab alone, for up to three pairs of endings. The values are those of the pair with the highest work of separation less the cost of its two cuts, which is the potential's less what the bare slabs gain in DFT. Band edges are those of the unstrained bulk crystals in HSE06, plus any spin–orbit shift from r²SCAN in VASP, lined up by the atoms' potentials in each slab's middle, and followed to the interface along any field there.", "check_against_measurements": {"summary": "The valence offsets were compared with published measurements on 103 pairs, whatever face was measured, and the conduction offsets on 40, many of them derived from measured gaps. They were 0.91 and 0.93 eV off (root mean square). Half of the valence offsets were within 0.38 eV, but 19 missed by over 1 eV, and the worst by 3.9 eV. Sorted afterwards, those with a face that is said to be made neutral by a partly filled plane, or with a warning of a field, did no better than predicting no change, and those with a gap of over 6 eV were about 1.2 eV off. The work and the dipole are unchecked. About a fifth of the library was added after this comparison: most of its magnets, ordered alloys and semimetals, every crystal of over 24 atoms, and those with Pr, Nd or a noble gas.", "properties": {"valence offset": {"bar": "missed, with a mean error in a change of 0.92 eV, against a bar of 0.35 and 1.76 for predicting no change", "least_change_taken_as_resolved": "0.95 eV"}, "conduction offset": {"bar": "missed, with a mean error in a change of 0.70 eV, against a bar of 0.35 and 1.42 for predicting no change", "least_change_taken_as_resolved": "0.95 eV"}}}, "known_limit": "Our DFT code often warns that a k-mesh, which is shifted off Γ, lacks the crystal's symmetry. For 107 bulk crystals with that warning, the HSE06 gaps were within 0.1 eV of VASP's. Its effect on the slabs is untested.", "warnings": ["AlGa₃N₄ is a small ordered cell, which stands for a crystal whose mixed atoms are usually disordered. Its gap and band edges may differ from a random one's by a few tenths of an eV.", "Nothing tests how far the two crystals would react in time, or whether this interface could be grown. Other faces, endings or oxygen contents can give very different values."], "caution": "Some of these results are doubtful; see the notes after them.", "substrate": {"formula": "AlGa3N4", "space_group": "Cm", "lattice_lengths_A": [11.642, 3.161, 5.475], "face": "(010)", "cells_in_the_ending": 1, "outer_planes_before_relaxing": "AlGa₃N₄, AlGa₃N₄ at 1.6 Å", "on_the_relaxed_bare_face": "each element's outermost atom lies at a depth of 0.0 Å for N, 0.2 Å for Ga and 0.3 Å for Al", "hse06_gap_eV": 3.73, "r2scan_rvv10_gap_without_spin_orbit_coupling_eV": 2.87, "spin_orbit_coupling_included": true, "bare_ionisation_energy_eV": 6.69, "bare_electron_affinity_eV": 2.95}, "film": {"formula": "InN", "space_group": "P6_3mc", "lattice_lengths_A": [3.54, 3.54, 5.723], "face": "(10-10)", "cells_in_the_ending": 1, "outer_planes_before_relaxing": "InN, InN at 1.0 Å", "on_the_relaxed_bare_face": "each element's outermost atom lies at a depth of 0.0 Å for N and 0.3 Å for In", "note": "The lattice lengths are the unstrained crystal's, and the bare levels the strained film's.", "hse06_gap_eV": 0.68, "r2scan_rvv10_gap_without_spin_orbit_coupling_eV": 0.04, "spin_orbit_coupling_included": true, "bare_ionisation_energy_eV": 5.88, "bare_electron_affinity_eV": 5.2}, "fit": "3 cells of InN(10-10) on 1 of AlGa₃N₄(010), with [0001] along [001], in 56.3 Å² and 192 atoms; the film is strained by −3.3% and −4.3% in the plane and +3.7% along its normal", "values": {"valence_offset_eV": 0.83, "conduction_offset_eV": -2.22, "work_of_separation_J_per_m2": 2.1, "shortest_distance_across_A": 1.54, "interface_dipole_eV": 0.03, "alignment": "straddling (type I), with the lower conduction edge in InN and the higher valence edge in InN"}, "standard_errors": {}, "definitions": {"valence_offset_eV": "The film's valence edge less the substrate's.", "conduction_offset_eV": "The film's conduction edge less the substrate's.", "work_of_separation_J_per_m2": "The energy to part the interface into two relaxed slabs, with the film still strained.", "shortest_distance_across_A": "The shortest distance between an atom of the substrate and one of the film.", "interface_dipole_eV": "How far joining raises the film's levels against the substrate's, from where a common vacuum level puts them."}, "search": ["the learned potential PET-MAD, with D3's dispersion, relaxed 32 placings, and has a work of separation of 2.09 J/m² for this one", "AlGa₃N₄ ends, before relaxing and in one cell of its face, in AlGa₃N₄, AlGa₃N₄ at 1.6 Å", "InN ends, before relaxing and in one cell of its face, in InN, InN at 1.0 Å", "AlGa₃N₄'s indices are on its ordered cell's axes, and its (010) is the (11-20) face of its parent wurtzite"], "other_endings": [], "bonding": "shortest distance across 1.54 Å (N–N, the film's atom first); contacts within 1.17 times their covalent radii and 0.7 Å of both atoms' shortest: N–N 1.8 per nm² at 1.54 Å, N–Al 1.8 per nm² at 1.88 Å, N–Ga 1.8 per nm² at 1.94 Å, In–N 3.6 per nm² at 2.21 Å, In–Ga 1.8 per nm² at 2.43 Å", "structure": {"cell_A": [[5.475, 0.0, 0.0], [0.001, 10.274, 0.0], [0.0, 0.0, 56.0]], "symbols": "Ga Ga Ga Al N N N N Ga Ga Ga Al N N N N Ga Ga Ga Al N N N N Ga Ga Ga Al N N N N Ga Ga Ga Al N N N N Ga Ga Ga Al N N N N Ga Ga Ga Al N N N N Ga Ga Ga Al N N N N Ga Ga Ga Al N N N N Ga Ga Ga Al N N N N Ga Ga Ga Al N N N N Ga Ga Ga Al N N N N In N In N In N In N In N In N In N In N In N In N In N In N In N In N In N In N In N In N In N In N In N In N In N In N In N In N In N In N In N In N In N In N In N In N In N In N In N In N In N In N In N In N In N In N In N In N In N In N", "substrate_atoms": 96, "positions_from_the_learned_potential_A": [[2.54, 5.03, 6.92], [1.08, 2.45, 6.94], [2.56, 10.17, 6.92], [1.09, 7.61, 6.96], [2.76, 3.22, 6.78], [0.88, 0.65, 6.67], [2.71, 8.36, 6.73], [0.9, 5.85, 6.71], [5.45, 0.0, 8.24], [3.67, 7.72, 8.25], [5.46, 5.15, 8.24], [3.66, 2.59, 8.27], [0.04, 8.32, 8.31], [3.65, 5.78, 8.28], [5.44, 3.2, 8.29], [3.65, 0.69, 8.28], [2.73, 5.14, 9.89], [0.92, 2.58, 9.9], [2.74, 0.01, 9.9], [0.92, 7.72, 9.9], [2.78, 3.17, 9.88], [0.9, 0.63, 9.86], [2.71, 8.34, 9.87], [0.91, 5.81, 9.87], [5.48, 10.27, 11.45], [3.65, 7.72, 11.45], [0.01, 5.16, 11.45], [3.65, 2.59, 11.45], [0.04, 8.31, 11.45], [3.65, 5.77, 11.45], [5.44, 3.21, 11.45], [3.66, 0.69, 11.45], [2.74, 5.14, 13.04], [0.91, 2.58, 13.04], [2.75, 0.02, 13.04], [0.92, 7.72, 13.04], [2.78, 3.17, 13.04], [0.91, 0.64, 13.04], [2.7, 8.34, 13.04], [0.92, 5.83, 13.04], [5.48, 10.27, 14.62], [3.65, 7.72, 14.62], [0.01, 5.16, 14.62], [3.65, 2.59, 14.62], [0.04, 8.31, 14.62], [3.65, 5.77, 14.62], [5.44, 3.21, 14.62], [3.66, 0.69, 14.62], [2.74, 5.14, 16.2], [0.91, 2.58, 16.2], [2.75, 0.02, 16.2], [0.92, 7.72, 16.2], [2.78, 3.17, 16.2], [0.91, 0.64, 16.2], [2.7, 8.34, 16.2], [0.92, 5.83, 16.2], [5.48, 10.27, 17.78], [3.65, 7.72, 17.78], [0.01, 5.16, 17.78], [3.65, 2.59, 17.78], [0.04, 8.31, 17.78], [3.65, 5.77, 17.78], [5.44, 3.21, 17.78], [3.66, 0.69, 17.78], [2.74, 5.14, 19.38], [0.92, 2.6, 19.34], [2.75, 0.01, 19.33], [0.92, 7.72, 19.35], [2.78, 3.19, 19.37], [0.94, 0.65, 19.31], [2.71, 8.33, 19.37], [0.92, 5.82, 19.36], [5.48, 0.0, 20.83], [3.67, 7.7, 20.95], [5.46, 5.15, 20.92], [3.65, 2.6, 20.95], [0.05, 8.32, 20.94], [3.63, 5.76, 21.03], [5.44, 3.21, 20.92], [3.67, 0.69, 20.88], [2.69, 5.14, 22.64], [0.93, 2.61, 22.49], [2.75, 10.26, 22.43], [0.95, 7.7, 22.51], [2.78, 3.2, 22.58], [0.99, 0.68, 22.38], [2.72, 8.31, 22.54], [0.87, 5.81, 22.51], [5.34, 10.22, 23.64], [3.67, 7.92, 24.19], [5.4, 5.09, 24.03], [3.67, 2.42, 24.09], [0.09, 8.4, 24.02], [3.6, 5.9, 24.37], [5.41, 3.13, 24.06], [3.69, 0.61, 23.92], [3.92, 5.58, 49.01], [0.45, 5.58, 49.33], [0.99, 3.87, 48.23], [3.11, 3.87, 48.12], [3.75, 7.3, 46.04], [0.4, 7.3, 46.12], [0.98, 5.59, 44.99], [3.12, 5.59, 44.96], [3.73, 5.59, 42.91], [0.39, 5.59, 42.92], [0.99, 3.88, 41.8], [3.13, 3.88, 41.79], [3.73, 7.3, 39.74], [0.39, 7.3, 39.75], [0.99, 5.59, 38.62], [3.13, 5.59, 38.61], [3.73, 5.59, 36.56], [0.39, 5.59, 36.57], [0.99, 3.88, 35.44], [3.13, 3.88, 35.43], [3.73, 7.3, 33.38], [0.39, 7.3, 33.39], [0.99, 5.59, 32.26], [3.13, 5.59, 32.25], [3.75, 5.57, 30.25], [0.4, 5.58, 30.25], [1.02, 3.85, 29.22], [3.14, 3.89, 29.1], [3.78, 7.25, 27.2], [0.42, 7.29, 27.25], [1.09, 5.62, 26.14], [3.23, 5.61, 25.79], [3.92, 9.01, 49.01], [0.45, 9.01, 49.33], [0.99, 7.3, 48.23], [3.11, 7.3, 48.12], [3.75, 0.45, 46.04], [0.4, 0.45, 46.12], [0.98, 9.01, 44.99], [3.12, 9.01, 44.96], [3.73, 9.02, 42.91], [0.39, 9.02, 42.92], [0.99, 7.3, 41.8], [3.13, 7.31, 41.79], [3.73, 0.45, 39.74], [0.39, 0.46, 39.75], [0.99, 9.01, 38.62], [3.13, 9.02, 38.61], [3.73, 9.02, 36.56], [0.39, 9.02, 36.57], [0.99, 7.3, 35.44], [3.13, 7.31, 35.43], [3.73, 0.45, 33.38], [0.39, 0.46, 33.39], [0.99, 9.01, 32.26], [3.13, 9.02, 32.25], [3.72, 9.1, 30.18], [0.39, 9.11, 30.2], [1.02, 7.33, 29.26], [3.14, 7.3, 29.19], [3.65, 0.43, 26.64], [0.35, 0.46, 26.79], [1.0, 8.85, 25.98], [3.1, 8.73, 25.85], [3.92, 2.16, 49.01], [0.45, 2.16, 49.33], [0.99, 0.45, 48.23], [3.11, 0.45, 48.12], [3.75, 3.88, 46.04], [0.4, 3.88, 46.12], [0.98, 2.16, 44.99], [3.12, 2.16, 44.96], [3.73, 2.17, 42.91], [0.39, 2.17, 42.92], [0.99, 0.45, 41.8], [3.13, 0.46, 41.79], [3.73, 3.88, 39.74], [0.39, 3.88, 39.75], [0.99, 2.17, 38.62], [3.13, 2.17, 38.61], [3.73, 2.17, 36.56], [0.39, 2.17, 36.57], [0.99, 0.45, 35.44], [3.13, 0.46, 35.43], [3.73, 3.88, 33.38], [0.39, 3.88, 33.39], [0.99, 2.17, 32.26], [3.13, 2.17, 32.25], [3.71, 2.1, 30.16], [0.38, 2.09, 30.2], [0.98, 0.47, 28.93], [3.14, 0.45, 28.85], [3.77, 3.89, 27.08], [0.41, 3.89, 27.21], [0.92, 2.33, 25.88], [3.03, 2.38, 25.85]], "relaxed_positions_A": [[2.54, 5.03, 6.92], [1.08, 2.45, 6.94], [2.56, 10.17, 6.92], [1.09, 7.61, 6.96], [2.76, 3.22, 6.78], [0.88, 0.65, 6.67], [2.71, 8.36, 6.73], [0.9, 5.85, 6.71], [5.45, 0.0, 8.24], [3.67, 7.72, 8.25], [5.46, 5.15, 8.24], [3.66, 2.59, 8.27], [0.04, 8.32, 8.31], [3.65, 5.78, 8.28], [5.44, 3.2, 8.29], [3.65, 0.69, 8.28], [2.73, 5.14, 9.89], [0.92, 2.58, 9.9], [2.74, 0.01, 9.9], [0.92, 7.72, 9.9], [2.78, 3.17, 9.88], [0.9, 0.63, 9.86], [2.71, 8.34, 9.87], [0.91, 5.81, 9.87], [5.48, 10.27, 11.45], [3.65, 7.72, 11.45], [0.01, 5.16, 11.45], [3.65, 2.59, 11.45], [0.04, 8.31, 11.45], [3.65, 5.77, 11.45], [5.44, 3.21, 11.45], [3.66, 0.69, 11.45], [2.74, 5.14, 13.04], [0.91, 2.58, 13.04], [2.75, 0.02, 13.04], [0.92, 7.72, 13.04], [2.78, 3.17, 13.04], [0.91, 0.64, 13.04], [2.7, 8.34, 13.04], [0.92, 5.83, 13.04], [5.48, 10.27, 14.62], [3.65, 7.72, 14.62], [0.01, 5.16, 14.62], [3.65, 2.59, 14.62], [0.04, 8.31, 14.62], [3.65, 5.77, 14.62], [5.44, 3.21, 14.62], [3.66, 0.69, 14.62], [2.74, 5.14, 16.2], [0.91, 2.58, 16.2], [2.75, 0.02, 16.2], [0.92, 7.72, 16.2], [2.78, 3.17, 16.2], [0.91, 0.64, 16.2], [2.7, 8.34, 16.2], [0.92, 5.83, 16.2], [5.48, 10.27, 17.78], [3.65, 7.72, 17.78], [0.01, 5.16, 17.78], [3.65, 2.59, 17.78], [0.04, 8.31, 17.78], [3.65, 5.77, 17.78], [5.44, 3.21, 17.78], [3.66, 0.69, 17.78], [2.74, 5.14, 19.39], [0.92, 2.59, 19.35], [2.75, 0.01, 19.34], [0.92, 7.72, 19.35], [2.78, 3.19, 19.37], [0.94, 0.65, 19.32], [2.72, 8.33, 19.37], [0.91, 5.82, 19.35], [5.48, 0.0, 20.84], [3.67, 7.7, 20.96], [5.46, 5.15, 20.92], [3.65, 2.6, 20.96], [0.06, 8.32, 20.93], [3.62, 5.76, 21.03], [5.44, 3.21, 20.92], [3.67, 0.69, 20.88], [2.69, 5.15, 22.68], [0.92, 2.62, 22.5], [2.76, 10.25, 22.44], [0.95, 7.69, 22.52], [2.78, 3.2, 22.58], [0.99, 0.69, 22.39], [2.73, 8.31, 22.54], [0.87, 5.81, 22.49], [5.34, 10.23, 23.67], [3.68, 7.9, 24.21], [5.43, 5.13, 24.08], [3.68, 2.44, 24.1], [0.09, 8.41, 24.02], [3.6, 5.9, 24.36], [5.42, 3.13, 24.06], [3.7, 0.63, 23.92], [3.95, 5.59, 49.04], [0.48, 5.59, 49.36], [1.02, 3.88, 48.26], [3.14, 3.88, 48.15], [3.78, 7.31, 46.07], [0.43, 7.31, 46.14], [1.01, 5.59, 45.02], [3.15, 5.59, 44.99], [3.76, 5.6, 42.94], [0.43, 5.6, 42.95], [1.02, 3.88, 41.83], [3.16, 3.89, 41.82], [3.76, 7.31, 39.77], [0.43, 7.31, 39.78], [1.02, 5.6, 38.65], [3.16, 5.6, 38.64], [3.76, 5.6, 36.59], [0.43, 5.6, 36.6], [1.02, 3.88, 35.47], [3.16, 3.89, 35.46], [3.76, 7.31, 33.41], [0.43, 7.31, 33.42], [1.02, 5.6, 32.29], [3.16, 5.6, 32.28], [3.78, 5.57, 30.27], [0.43, 5.59, 30.29], [1.04, 3.85, 29.24], [3.17, 3.89, 29.13], [3.79, 7.25, 27.21], [0.44, 7.32, 27.29], [1.09, 5.64, 26.17], [3.24, 5.63, 25.83], [3.95, 9.02, 49.04], [0.48, 9.01, 49.36], [1.02, 7.3, 48.26], [3.14, 7.3, 48.15], [3.78, 0.46, 46.07], [0.43, 0.46, 46.14], [1.01, 9.02, 45.02], [3.15, 9.02, 44.99], [3.76, 9.02, 42.94], [0.43, 9.02, 42.95], [1.02, 7.31, 41.83], [3.16, 7.31, 41.82], [3.76, 0.46, 39.77], [0.43, 0.46, 39.78], [1.02, 9.02, 38.65], [3.16, 9.02, 38.64], [3.76, 9.02, 36.59], [0.43, 9.02, 36.6], [1.02, 7.31, 35.47], [3.16, 7.31, 35.46], [3.76, 0.46, 33.41], [0.43, 0.46, 33.42], [1.02, 9.02, 32.29], [3.16, 9.02, 32.28], [3.75, 9.11, 30.2], [0.42, 9.13, 30.24], [1.04, 7.34, 29.29], [3.17, 7.3, 29.21], [3.67, 0.44, 26.64], [0.37, 0.47, 26.79], [1.02, 8.85, 25.98], [3.13, 8.74, 25.86], [3.95, 2.17, 49.04], [0.48, 2.16, 49.36], [1.02, 0.45, 48.26], [3.14, 0.45, 48.15], [3.78, 3.88, 46.07], [0.43, 3.88, 46.14], [1.01, 2.17, 45.02], [3.15, 2.17, 44.99], [3.76, 2.17, 42.94], [0.43, 2.17, 42.95], [1.02, 0.46, 41.83], [3.16, 0.46, 41.82], [3.76, 3.88, 39.77], [0.43, 3.89, 39.78], [1.02, 2.17, 38.65], [3.16, 2.17, 38.64], [3.76, 2.17, 36.59], [0.43, 2.17, 36.6], [1.02, 0.46, 35.47], [3.16, 0.46, 35.46], [3.76, 3.88, 33.41], [0.43, 3.89, 33.42], [1.02, 2.17, 32.29], [3.16, 2.17, 32.28], [3.74, 2.11, 30.17], [0.41, 2.08, 30.24], [0.99, 0.47, 28.93], [3.16, 0.45, 28.86], [3.8, 3.91, 27.09], [0.43, 3.89, 27.26], [0.94, 2.36, 25.88], [3.06, 2.38, 25.87]], "largest_force_eV_per_A": 0.057}, "notes_on_the_results": {"warnings": ["r²SCAN all but closes InN's gap, so its edges are less sure."]}, "run_times": ["structure search with the learned potential PET-MAD and D3 (192 atoms): 602 s on 16 vCPUs (AMD EPYC).", "r²SCAN+rVV10 potentials and edges of a bulk crystal in our DFT code, 2 runs (4 to 8 atoms): 4 to 8 s each on 16 vCPUs (AMD EPYC, Intel Xeon).", "HSE06 band edges of a bulk crystal in our DFT code, 2 runs (4 to 8 atoms): 6 to 14 s each on 16 vCPUs (AMD EPYC, Intel Xeon).", "r²SCAN+rVV10 relaxation of a slab in our DFT code, 3 runs (96 to 192 atoms): 120 to 810 s each on 16 vCPUs (AMD EPYC).", "r²SCAN+rVV10 single point of a slab in our DFT code, 3 runs (96 to 192 atoms): 37 to 198 s each on 16 vCPUs (AMD EPYC)."]}